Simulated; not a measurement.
{"material": "P-3m1 TiS₂(0001) on P-3c1 Mg₄Ta₂O₉(0001)", "family": "junctions of semiconductors and insulators", "design": {"substrate": "Mg4Ta2O9", "film": "TiS2", "fit": 1}, "method": "One abrupt interface between two stoichiometric slabs in vacuum, at 0 K, with the film strained to the substrate. Indices are on the axes of each space group's standard setting. Each crystal was relaxed beforehand in r²SCAN+rVV10 in VASP. The learned potential PET-MAD ranked its faces and endings, and with D3 chose the arrangement, and but for magnetic metals and some other magnets set the film's thinning and inner displacements and each slab's far face, which DFT holds as they are. r²SCAN+rVV10 in our DFT code (PAW, 480 eV, dipole correction) relaxed up to 6 Å on each side of the interface, and the same atoms of each slab alone, for up to three pairs of endings. The values are those of the pair with the highest work of separation less the cost of its two cuts, which is the potential's less what the bare slabs gain in DFT. Band edges are those of the unstrained bulk crystals in HSE06, plus any spin–orbit shift from r²SCAN in VASP, lined up by the atoms' potentials in each slab's middle, and followed to the interface along any field there.", "check_against_measurements": {"summary": "The valence offsets were compared with published measurements on 103 pairs, whatever face was measured, and the conduction offsets on 40, many of them derived from measured gaps. They were 0.91 and 0.93 eV off (root mean square). Half of the valence offsets were within 0.38 eV, but 19 missed by over 1 eV, and the worst by 3.9 eV. Sorted afterwards, those with a face that is said to be made neutral by a partly filled plane, or with a warning of a field, did no better than predicting no change, and those with a gap of over 6 eV were about 1.2 eV off. The work and the dipole are unchecked. About a fifth of the library was added after this comparison: most of its magnets, ordered alloys and semimetals, every crystal of over 24 atoms, and those with Pr, Nd or a noble gas.", "properties": {"valence offset": {"bar": "missed, with a mean error in a change of 0.92 eV, against a bar of 0.35 and 1.76 for predicting no change", "least_change_taken_as_resolved": "0.95 eV"}, "conduction offset": {"bar": "missed, with a mean error in a change of 0.70 eV, against a bar of 0.35 and 1.42 for predicting no change", "least_change_taken_as_resolved": "0.95 eV"}}}, "warnings": ["Only those faces of Mg₄Ta₂O₉ that have small cells were tried, so it may have one of lower energy.", "Nothing tests how far the two crystals would react in time, or whether this interface could be grown. Other faces, endings or oxygen contents can give very different values."], "caution": "Some of these results are doubtful; see the notes after them.", "substrate": {"formula": "Mg4Ta2O9", "space_group": "P-3c1", "lattice_lengths_A": [5.135, 5.135, 13.96], "face": "(0001)", "cells_in_the_ending": 1, "outer_planes_before_relaxing": "Mg, O₃ at 1.0 Å, Ta at 1.8 Å, Mg at 2.4 Å", "on_the_relaxed_bare_face": "each element's outermost atom lies at a depth of 0.0 Å for Mg, 0.3 Å for O and 1.2 Å for Ta", "hse06_gap_eV": 5.89, "r2scan_rvv10_gap_without_spin_orbit_coupling_eV": 4.82, "spin_orbit_coupling_included": true, "bare_ionisation_energy_eV": 6.44, "bare_electron_affinity_eV": 0.55}, "film": {"formula": "TiS2", "space_group": "P-3m1", "lattice_lengths_A": [3.412, 3.412, 5.724], "face": "(0001)", "cells_in_the_ending": 1, "outer_planes_before_relaxing": "S, Ti at 1.4 Å, S at 2.8 Å", "on_the_relaxed_bare_face": "each element's outermost atom lies at a depth of 0.0 Å for S and 1.4 Å for Ti", "note": "The lattice lengths are the unstrained crystal's, and the bare levels the strained film's.", "hse06_gap_eV": 0.61, "r2scan_rvv10_gap_without_spin_orbit_coupling_eV": 0.12, "spin_orbit_coupling_included": false, "bare_ionisation_energy_eV": 6.2, "bare_electron_affinity_eV": 5.58}, "fit": "7 cells of TiS₂(0001) on 3 of Mg₄Ta₂O₉(0001), with [1-540] along [1-100], in 68.5 Å² and 219 atoms; the film is strained by −1.5% and −1.5% in the plane and +1.8% along its normal", "values": {"valence_offset_eV": 0.71, "conduction_offset_eV": -4.56, "work_of_separation_J_per_m2": 0.44, "shortest_distance_across_A": 2.69, "interface_dipole_eV": 0.47, "alignment": "straddling (type I), with the lower conduction edge in TiS₂ and the higher valence edge in TiS₂"}, "standard_errors": {}, "definitions": {"valence_offset_eV": "The film's valence edge less the substrate's.", "conduction_offset_eV": "The film's conduction edge less the substrate's.", "work_of_separation_J_per_m2": "The energy to part the interface into two relaxed slabs, with the film still strained.", "shortest_distance_across_A": "The shortest distance between an atom of the substrate and one of the film.", "interface_dipole_eV": "How far joining raises the film's levels against the substrate's, from where a common vacuum level puts them."}, "search": ["the learned potential PET-MAD, with D3's dispersion, relaxed 32 placings, and has a work of separation of 0.86 J/m² for this one", "Mg₄Ta₂O₉ ends, before relaxing and in one cell of its face, in Mg, O₃ at 1.0 Å, Ta at 1.8 Å, Mg at 2.4 Å", "TiS₂ ends, before relaxing and in one cell of its face, in S, Ti at 1.4 Å, S at 2.8 Å"], "other_endings": [], "bonding": "shortest distance across 2.69 Å (S–Mg, the film's atom first); contacts within 1.17 times their covalent radii and 0.7 Å of both atoms' shortest: S–Mg 4.4 per nm² at 2.69–2.81 Å", "structure": {"cell_A": [[0.0, 8.895, 0.0], [-7.703, -4.447, 0.0], [0.0, 0.0, 56.0]], "symbols": "Mg O O O Ta Mg O O O Mg Ta O O O Mg Mg O O O Ta Mg O O O Mg Ta O O O Mg Mg O O O Ta Mg O O O Mg Ta O O O Mg Mg O O O Ta Mg O O O Mg Ta O O O Mg Mg O O O Ta Mg O O O Mg Ta O O O Mg Mg O O O Ta Mg O O O Mg Ta O O O Mg Mg O O O Ta Mg O O O Mg Ta O O O Mg Mg O O O Ta Mg O O O Mg Ta O O O Mg Mg O O O Ta Mg O O O Mg Ta O O O Mg S Ti S S Ti S S Ti S S Ti S S Ti S S Ti S S Ti S S Ti S S Ti S S Ti S S Ti S S Ti S S Ti S S Ti S S Ti S S Ti S S Ti S S Ti S S Ti S S Ti S S Ti S S Ti S S Ti S S Ti S S Ti S S Ti S S Ti S S Ti S", "substrate_atoms": 135, "positions_from_the_learned_potential_A": [[-5.14, 2.96, 6.85], [-0.95, 1.39, 7.24], [-3.46, 0.12, 7.24], [-3.3, 2.93, 7.24], [-5.14, -0.0, 8.07], [-2.57, 1.48, 8.6], [-6.95, 3.15, 9.56], [-4.39, 1.3, 9.56], [-1.5, -0.0, 9.56], [-5.14, 2.96, 10.42], [-5.13, -0.0, 11.05], [-3.54, 3.02, 11.87], [-5.99, 4.32, 11.87], [-5.88, 1.55, 11.87], [-2.57, 1.48, 12.82], [-5.14, 2.96, 13.27], [-4.17, 1.42, 14.23], [-1.72, 0.13, 14.23], [-1.82, 2.9, 14.23], [-5.14, 0.0, 15.04], [-2.57, 1.48, 15.71], [-5.88, 1.29, 16.54], [-3.31, 3.16, 16.54], [-3.65, -0.0, 16.54], [-5.14, 2.96, 17.37], [-5.14, 0.0, 18.04], [-6.73, 3.02, 18.85], [-4.28, 4.32, 18.85], [-4.39, 1.55, 18.85], [-2.57, 1.48, 19.8], [-5.14, 2.96, 20.25], [-0.97, 1.42, 21.21], [-3.42, 0.13, 21.21], [-3.32, 2.9, 21.21], [-5.13, -0.0, 22.05], [-2.57, 1.48, 22.7], [-6.93, 3.17, 23.51], [-4.41, 1.31, 23.51], [-1.5, -0.02, 23.5], [-5.13, 2.97, 24.54], [-5.15, -0.0, 25.03], [-3.48, 3.03, 25.84], [-6.01, 4.37, 25.84], [-5.9, 1.51, 25.84], [-2.58, 1.47, 26.47], [-0.0, 2.96, 6.85], [-3.52, 5.83, 7.24], [-6.03, 4.57, 7.24], [-5.87, -1.52, 7.24], [-0.0, 8.89, 8.07], [-5.14, 5.93, 8.6], [-1.82, 3.15, 9.56], [-6.96, -3.15, 9.56], [-4.07, 4.44, 9.56], [-0.0, 2.96, 10.42], [-7.7, 4.45, 11.05], [-6.1, -1.42, 11.87], [-0.85, 4.32, 11.87], [-0.75, 1.55, 11.87], [-5.14, -2.96, 12.82], [0.0, 2.96, 13.27], [-6.73, -3.02, 14.23], [-4.28, 4.57, 14.23], [-4.39, -1.55, 14.23], [0.0, 0.0, 15.04], [-5.14, -2.96, 15.71], [-0.74, 1.29, 16.54], [-5.88, -1.29, 16.54], [-6.22, 4.45, 16.54], [0.0, 2.96, 17.37], [0.0, 0.0, 18.04], [-1.6, 3.02, 18.85], [-6.85, -0.13, 18.85], [-6.95, -2.9, 18.85], [-5.14, -2.96, 19.8], [0.0, 2.96, 20.25], [-3.54, 5.87, 21.21], [-5.99, 4.57, 21.21], [-5.88, -1.55, 21.21], [-0.0, 8.89, 22.05], [-5.14, 5.92, 22.7], [-1.8, 3.16, 23.51], [-6.97, -3.14, 23.51], [-4.06, 4.42, 23.51], [-0.0, 2.97, 24.53], [-7.7, -4.43, 25.03], [-6.05, -1.43, 25.83], [-0.87, 4.38, 25.82], [-0.78, 1.51, 25.82], [-5.13, 5.93, 26.52], [-2.57, 7.41, 6.85], [-6.08, 1.39, 7.24], [-0.89, 4.57, 7.24], [-0.73, 7.37, 7.24], [-2.57, 4.44, 8.07], [-0.0, 5.93, 8.6], [-4.39, -1.3, 9.56], [-1.82, 5.75, 9.56], [-6.64, -0.0, 9.56], [-2.57, 7.41, 10.42], [-2.57, 4.45, 11.05], [-0.97, 7.47, 11.87], [-3.42, -0.13, 11.87], [-3.32, 6.0, 11.87], [0.0, 5.93, 12.82], [-2.57, 7.41, 13.27], [-1.6, 5.87, 14.23], [-6.85, 0.13, 14.23], [-6.95, 2.9, 14.23], [-2.57, 4.45, 15.04], [0.0, 5.93, 15.71], [-3.31, 5.73, 16.54], [-0.74, 7.61, 16.54], [-1.08, 4.45, 16.54], [-2.57, 7.41, 17.37], [-2.57, 4.45, 18.04], [-4.17, -1.42, 18.85], [-1.72, -0.13, 18.85], [-1.82, 6.0, 18.85], [0.0, 5.93, 19.8], [-2.57, 7.41, 20.25], [-6.1, 1.42, 21.21], [-0.85, 4.57, 21.21], [-0.75, 7.34, 21.21], [-2.57, 4.45, 22.05], [-7.7, 1.48, 22.7], [-4.38, -1.29, 23.5], [-1.84, 5.75, 23.5], [-6.64, -0.02, 23.51], [-2.57, -1.48, 24.51], [-2.56, 4.45, 25.03], [-0.93, 7.49, 25.79], [-3.45, -0.09, 25.8], [-3.35, 5.95, 25.79], [-0.0, 5.96, 26.48], [-2.01, 5.63, 49.15], [-2.37, -1.36, 47.71], [-3.84, 6.27, 46.29], [-2.01, 5.64, 43.35], [-2.37, -1.35, 41.93], [-3.84, 6.27, 40.5], [-2.01, 5.64, 37.53], [-2.37, -1.35, 36.1], [-3.84, 6.27, 34.67], [-2.03, 5.64, 31.73], [-2.38, -1.37, 30.29], [-3.88, 6.26, 28.87], [-7.51, -1.36, 49.15], [-0.17, 4.99, 47.71], [-1.64, 3.73, 46.29], [-7.51, -1.35, 43.35], [-0.17, 5.0, 41.93], [-1.64, 3.73, 40.5], [-7.51, -1.35, 37.53], [-0.17, 5.0, 36.1], [-1.64, 3.73, 34.67], [-7.52, -1.36, 31.78], [-0.18, 4.97, 30.35], [-1.65, 3.71, 28.89], [-3.11, 2.45, 49.15], [-3.47, 4.35, 47.71], [-4.94, 3.09, 46.29], [-3.11, 2.46, 43.35], [-3.48, 4.37, 41.93], [-4.94, 3.09, 40.5], [-3.11, 2.46, 37.53], [-3.48, 4.37, 36.1], [-4.94, 3.09, 34.67], [-3.12, 2.44, 31.75], [-3.48, 4.33, 30.32], [-4.95, 3.09, 28.87], [-5.31, 5.0, 49.15], [-5.67, -2.0, 47.71], [-7.14, -3.26, 46.29], [-5.31, 5.0, 43.35], [-5.68, -1.99, 41.93], [-7.14, -3.26, 40.5], [-5.31, 5.0, 37.53], [-5.68, -1.99, 36.1], [-7.14, -3.26, 34.67], [-5.32, 4.99, 31.75], [-5.68, -1.98, 30.35], [-7.14, -3.26, 28.88], [-0.91, -0.09, 49.15], [-1.27, 1.81, 47.71], [-2.74, 0.55, 46.29], [-0.91, -0.08, 43.35], [-1.27, 1.82, 41.93], [-2.74, 0.55, 40.5], [-0.91, -0.08, 37.53], [-1.27, 1.82, 36.1], [-2.74, 0.55, 34.67], [-0.92, -0.11, 31.72], [-1.26, 1.83, 30.34], [-2.75, 0.56, 28.88], [-4.21, -0.72, 49.15], [-4.57, 1.18, 47.71], [-6.04, -0.09, 46.29], [-4.21, -0.72, 43.35], [-4.58, 1.19, 41.93], [-6.04, -0.08, 40.5], [-4.21, -0.72, 37.53], [-4.58, 1.19, 36.1], [-6.04, -0.08, 34.67], [-4.2, -0.72, 31.73], [-4.61, 1.2, 30.33], [-6.07, -0.08, 28.89], [-6.41, 1.82, 49.15], [-6.77, 3.72, 47.71], [-0.54, 6.9, 46.29], [-6.41, 1.82, 43.35], [-6.78, 3.73, 41.93], [-0.54, 6.91, 40.5], [-6.41, 1.82, 37.53], [-6.78, 3.73, 36.1], [-0.54, 6.91, 34.67], [-6.43, 1.82, 31.76], [-6.75, 3.74, 30.32], [-0.54, 6.88, 28.88]], "relaxed_positions_A": [[-5.14, 2.96, 6.85], [-0.95, 1.39, 7.24], [-3.46, 0.12, 7.24], [-3.3, 2.93, 7.24], [-5.14, -0.0, 8.07], [-2.57, 1.48, 8.6], [-6.95, 3.15, 9.56], [-4.39, 1.3, 9.56], [-1.5, -0.0, 9.56], [-5.14, 2.96, 10.42], [-5.13, -0.0, 11.05], [-3.54, 3.02, 11.87], [-5.99, 4.32, 11.87], [-5.88, 1.55, 11.87], [-2.57, 1.48, 12.82], [-5.14, 2.96, 13.27], [-4.17, 1.42, 14.23], [-1.72, 0.13, 14.23], [-1.82, 2.9, 14.23], [-5.14, 0.0, 15.04], [-2.57, 1.48, 15.71], [-5.88, 1.29, 16.54], [-3.31, 3.16, 16.54], [-3.65, 0.0, 16.54], [-5.14, 2.96, 17.37], [-5.14, 0.0, 18.04], [-6.73, 3.02, 18.85], [-4.28, 4.32, 18.85], [-4.39, 1.55, 18.85], [-2.57, 1.48, 19.8], [-5.14, 2.96, 20.25], [-0.97, 1.42, 21.21], [-3.42, 0.13, 21.21], [-3.32, 2.9, 21.21], [-5.13, -0.0, 22.02], [-2.57, 1.49, 22.67], [-6.94, 3.16, 23.53], [-4.4, 1.3, 23.53], [-1.5, -0.0, 23.52], [-5.13, 2.97, 24.53], [-5.15, -0.0, 25.01], [-3.49, 3.05, 25.87], [-6.02, 4.34, 25.87], [-5.88, 1.51, 25.87], [-2.58, 1.46, 26.35], [-0.0, 2.96, 6.85], [-3.52, 5.83, 7.24], [-6.03, 4.57, 7.24], [-5.87, -1.52, 7.24], [-0.0, 8.89, 8.07], [-5.14, 5.93, 8.6], [-1.82, 3.15, 9.56], [-6.96, -3.15, 9.56], [-4.07, 4.44, 9.56], [-0.0, 2.96, 10.42], [-7.7, 4.45, 11.05], [-6.1, -1.42, 11.87], [-0.85, 4.32, 11.87], [-0.75, 1.55, 11.87], [-5.14, -2.96, 12.82], [0.0, 2.96, 13.27], [-6.73, -3.02, 14.23], [-4.28, 4.57, 14.23], [-4.39, -1.55, 14.23], [0.0, 0.0, 15.04], [-5.14, -2.96, 15.71], [-0.74, 1.29, 16.54], [-5.88, -1.29, 16.54], [-6.22, 4.45, 16.54], [0.0, 2.96, 17.37], [0.0, 0.0, 18.04], [-1.6, 3.02, 18.85], [-6.85, -0.13, 18.85], [-6.95, -2.9, 18.85], [-5.14, -2.96, 19.8], [0.0, 2.96, 20.25], [-3.54, 5.87, 21.21], [-5.99, 4.57, 21.21], [-5.88, -1.55, 21.21], [-0.0, 8.89, 22.02], [-5.14, 5.93, 22.67], [-1.81, 3.15, 23.53], [-6.96, -3.14, 23.53], [-4.06, 4.43, 23.53], [0.0, 2.97, 24.52], [-7.69, -4.43, 25.01], [-6.07, -1.41, 25.85], [-0.87, 4.36, 25.84], [-0.76, 1.52, 25.84], [-5.12, 5.93, 26.37], [-2.57, 7.41, 6.85], [-6.08, 1.39, 7.24], [-0.89, 4.57, 7.24], [-0.73, 7.37, 7.24], [-2.57, 4.44, 8.07], [-0.0, 5.93, 8.6], [-4.39, -1.3, 9.56], [-1.82, 5.75, 9.56], [-6.64, -0.0, 9.56], [-2.57, 7.41, 10.42], [-2.57, 4.45, 11.05], [-0.97, 7.47, 11.87], [-3.42, -0.13, 11.87], [-3.32, 6.0, 11.87], [0.0, 5.93, 12.82], [-2.57, 7.41, 13.27], [-1.6, 5.87, 14.23], [-6.85, 0.13, 14.23], [-6.95, 2.9, 14.23], [-2.57, 4.45, 15.04], [0.0, 5.93, 15.71], [-3.31, 5.73, 16.54], [-0.74, 7.61, 16.54], [-1.08, 4.45, 16.54], [-2.57, 7.41, 17.37], [-2.57, 4.45, 18.04], [-4.17, -1.42, 18.85], [-1.72, -0.13, 18.85], [-1.82, 6.0, 18.85], [0.0, 5.93, 19.8], [-2.57, 7.41, 20.25], [-6.1, 1.42, 21.21], [-0.85, 4.57, 21.21], [-0.75, 7.34, 21.21], [-2.57, 4.45, 22.02], [-7.7, 1.49, 22.67], [-4.39, -1.29, 23.52], [-1.82, 5.75, 23.51], [-6.64, -0.01, 23.53], [-2.57, -1.48, 24.49], [-2.56, 4.44, 25.01], [-0.94, 7.51, 25.81], [-3.46, -0.12, 25.82], [-3.31, 5.96, 25.81], [-0.01, 5.96, 26.36], [-2.02, 5.61, 49.13], [-2.39, -1.38, 47.7], [-3.86, 6.25, 46.27], [-2.02, 5.62, 43.34], [-2.39, -1.37, 41.91], [-3.86, 6.25, 40.48], [-2.02, 5.62, 37.51], [-2.39, -1.37, 36.08], [-3.86, 6.25, 34.65], [-2.03, 5.63, 31.71], [-2.39, -1.37, 30.3], [-3.86, 6.26, 28.86], [-7.53, -1.37, 49.13], [-0.19, 4.97, 47.7], [-1.66, 3.71, 46.27], [-7.53, -1.37, 43.34], [-0.19, 4.98, 41.91], [-1.66, 3.71, 40.48], [-7.53, -1.37, 37.51], [-0.19, 4.98, 36.08], [-1.66, 3.71, 34.65], [-7.52, -1.37, 31.74], [-0.18, 4.97, 30.31], [-1.65, 3.71, 28.87], [-3.12, 2.44, 49.13], [-3.49, 4.34, 47.7], [-4.96, 3.07, 46.27], [-3.12, 2.44, 43.34], [-3.49, 4.35, 41.91], [-4.96, 3.08, 40.48], [-3.12, 2.44, 37.51], [-3.49, 4.35, 36.08], [-4.96, 3.08, 34.65], [-3.12, 2.44, 31.73], [-3.48, 4.32, 30.3], [-4.95, 3.08, 28.86], [-5.33, 4.98, 49.13], [-5.69, -2.02, 47.7], [-7.16, -3.28, 46.27], [-5.32, 4.98, 43.34], [-5.69, -2.0, 41.91], [-7.16, -3.28, 40.48], [-5.32, 4.98, 37.51], [-5.69, -2.0, 36.08], [-7.16, -3.28, 34.65], [-5.32, 4.98, 31.73], [-5.69, -2.0, 30.32], [-7.14, -3.27, 28.87], [-0.92, -0.1, 49.13], [-1.29, 1.8, 47.7], [-2.76, 0.53, 46.27], [-0.92, -0.1, 43.34], [-1.29, 1.81, 41.91], [-2.76, 0.54, 40.48], [-0.92, -0.1, 37.51], [-1.29, 1.81, 36.08], [-2.76, 0.54, 34.65], [-0.92, -0.11, 31.71], [-1.27, 1.82, 30.32], [-2.75, 0.55, 28.87], [-4.22, -0.74, 49.13], [-4.59, 1.16, 47.7], [-6.06, -0.1, 46.27], [-4.22, -0.73, 43.34], [-4.59, 1.17, 41.91], [-6.06, -0.1, 40.48], [-4.22, -0.73, 37.51], [-4.59, 1.17, 36.08], [-6.06, -0.1, 34.65], [-4.21, -0.73, 31.71], [-4.62, 1.19, 30.3], [-6.06, -0.1, 28.88], [-6.43, 1.8, 49.13], [-6.79, 3.7, 47.7], [-0.56, 6.89, 46.27], [-6.43, 1.81, 43.34], [-6.79, 3.71, 41.91], [-0.56, 6.89, 40.48], [-6.43, 1.81, 37.51], [-6.79, 3.71, 36.08], [-0.56, 6.89, 34.65], [-6.43, 1.81, 31.73], [-6.76, 3.73, 30.3], [-0.54, 6.88, 28.87]], "largest_force_eV_per_A": 0.073}, "notes_on_the_results": {"warnings": ["The joined cell has next to no gap in r²SCAN, so the offsets depend on how the states there are filled."]}, "run_times": ["structure search with the learned potential PET-MAD and D3 (219 atoms): 325 s on 16 vCPUs (Intel Xeon).", "r²SCAN+rVV10 potentials and edges of a bulk crystal in our DFT code, 2 runs (3 to 30 atoms): 8 to 9 s each on 16 vCPUs (AMD EPYC, Intel Xeon).", "HSE06 band edges of a bulk crystal in our DFT code (30 atoms): 26 s on 60 vCPUs (AMD EPYC).", "HSE06 band edges of a bulk crystal in our DFT code (3 atoms): 12 s on 16 vCPUs (Intel Xeon).", "r²SCAN+rVV10 relaxation of a slab in our DFT code, 3 runs (84 to 219 atoms): 34 to 443 s each on 16 vCPUs (Intel Xeon).", "r²SCAN+rVV10 single point of a slab in our DFT code (219 atoms): 250 s on 60 vCPUs (Intel Xeon).", "r²SCAN+rVV10 single point of a slab in our DFT code, 2 runs (84 to 135 atoms): 84 to 198 s each on 16 vCPUs (Intel Xeon)."]}